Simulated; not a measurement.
{"property": "nucleation of a metal on a surface: a small cluster, flat against heaped", "metal": "Pt", "atoms": 5, "substrate": "monolayer WS₂", "series": ["Pt clusters on monolayer WS₂, by the number of atoms", "Clusters of 5 atoms on monolayer WS₂, by the metal", "Clusters of 5 Pt atoms, by the substrate"], "slab": "It's one free-standing layer. Its cell has 48 atoms.", "method": "Plane-wave PAW DFT, with a dipole correction, a 2×2 k-mesh and 0.03 eV of Gaussian smearing, from which the energies are extrapolated to none. r²SCAN+rVV10 (cutoff 570 eV) chose the structures. PBEsol (420 eV) and rev-vdW-DF2 (420 eV) relaxed those again wherever they give a value, with no wider search. Each of these has its own lattice constant. In the DFT code each final energy had a search for lower electronic states with collinear spins, which doesn't try every magnetic order. There is no spin–orbit, zero-point or thermal term, and no vibrations were calculated. The free atom is in each method's lowest state, which needn't be the real atom's.", "search": "The learned potentials PET-MAD-S v1.6.0 and PET-OMat-S v1.0.0 (with D3) and a third one relaxed 510 random, grown and altered starts, and any that split or came within 4.3 Å of its periodic image was dropped. r²SCAN+rVV10 at 450 eV on a 1×1 k-mesh shifted off Γ began to relax 22 of their low structures, and went on with 5, of which 2 had the full settings. A potential also chose some of the relaxations' steps, but every structure here ends on DFT's own forces (at most 0.06 eV/Å, or 0.08 in the other relaxed methods).", "definitions": "A cluster is heaped if an atom sits on top of others, or stands over 1.2 Å above one and clearly further from the slab, so an upright one counts. Any other is called flat, and can be tilted, puckered or even three-dimensional. Either may be a saddle. One under which a bond of the slab has parted counts apart, as reacted. Reactions, alloying and defects weren't searched for. But for their difference, the energies are of the lower of flat and heaped, and a positive binding is a gain.", "known_errors": "This method missed our own marks against measurements. In r²SCAN+rVV10, dimers' binding on metals had a median error of 47% (0.09 eV; always guessing the measured median gives 34%), too strong in 6 of 14, with the right sign in 10 of 11 changes over 0.1 eV. Lone atoms' binding, nearly all on metals, had a median error of 26% (0.53 eV; always guessing the measured median gives 15%), too strong in 21 of 26, with the right sign in 48 of 62 changes over 0.1 eV. Whether the flat cluster of six is the lower gave the observed wetting in 50 of 59 pairs, and wrongly said 'wets' in 9 and 'does not wet' in 0, while guessing that metals alone are wetted gets 50. No nitride, silica or passivated face was among these. A search of twice the effort from another seed, on 25 random pairs of this sort, ended over 0.1 eV lower for 8 of 129 structures and as much higher for 1 (by at most 1.2 eV, or 11% of that one's binding against free atoms). It found 6 forms that the first hadn't, and missed 3. With a denser mesh (and a metal one layer thicker) or a wider sheet, the binding per atom of 12 clusters of four against free atoms moved by at most 0.09 eV (2%). Heaped less flat moved by at most 0.11 eV (10% of its mean size), but for one case whose new search missed the lowest heap, by 2.0 eV.", "doubts": ["Some of these results are doubtful; see the notes after them."], "energies_eV": {"heaped less flat, for the whole cluster (positive if flat is lower)": {"r²SCAN+rVV10": -1.39, "PBEsol": -1.3, "rev-vdW-DF2": -1.3}, "binding per atom, against lone adatoms": {"r²SCAN+rVV10": 1.19, "PBEsol": 0.98, "rev-vdW-DF2": 1.13}, "binding of the last atom, against a lone adatom": {"r²SCAN+rVV10": 1.35, "PBEsol": 1.24, "rev-vdW-DF2": 1.34}, "energy per atom over the bulk metal": {"r²SCAN+rVV10": 2.13, "PBEsol": 2.11, "rev-vdW-DF2": 1.99}, "binding per atom, against free atoms": {"r²SCAN+rVV10": 3.98, "PBEsol": 4.3, "rev-vdW-DF2": 3.92}, "binding against two clusters, of 3 and 2 atoms": {"r²SCAN+rVV10": 3.03, "PBEsol": 2.9, "rev-vdW-DF2": 2.84}}, "agreement_on_the_sign": {"heaped less flat, for the whole cluster (positive if flat is lower)": "all 3 methods agree", "binding per atom, against lone adatoms": "all 3 methods agree"}, "structures_in_r²SCAN+rVV10": {"surface_cell_ang": [[12.68, 0.0], [6.34, 10.98]], "flat": {"shape": "planar", "raised_atoms": 0, "distances_between_neighbours_ang": [2.55, 2.59, 2.59, 2.6, 2.6, 2.7, 2.71], "each_atom's_nearest_in_the_slab_ang": ["S 2.18", "S 2.30", "S 2.20", "S 2.18", "S 2.20"], "heights_over_the_clean_slab's_highest_atom_but_H_ang": [2.12, 2.25, 2.13, 2.12, 2.13], "largest_move_of_a_slab_atom_but_H_ang": 0.06, "bader_charge_e": -0.1, "atoms'_Hirshfeld_moments_muB": [0.3, 0.5, 0.1, 0.3, 0.1], "moment_of_the_cell_muB": 2.0, "highest_filled_and_lowest_empty_level_on_the_mesh_from_the_vacuum_eV": [-5.14, -4.86], "binding_within_the_cluster_lifted_off_and_frozen_eV": 14.34, "binding_of_that_frozen_cluster_to_the_slab_eV": 4.17, "distance_to_its_periodic_image_ang": 7.5, "atoms_from_its_middle_ang": ["Pt -2.60 0.85 -0.03", "Pt 0.00 1.02 0.10", "Pt -1.27 -1.37 -0.02", "Pt 2.59 0.87 -0.03", "Pt 1.28 -1.36 -0.02"], "nearest_slab_atoms_ang": ["S -3.18 1.02 -2.13", "S 3.18 1.02 -2.13", "S -1.60 -1.80 -2.16", "S 1.60 -1.80 -2.16", "S 0.00 1.04 -2.19"]}, "heaped": {"shape": "three-dimensional", "raised_atoms": 1, "distances_between_neighbours_ang": [2.54, 2.56, 2.56, 2.6, 2.61, 2.63, 2.63, 2.77], "each_atom's_nearest_in_the_slab_ang": ["S 2.19", "S 2.19", "S 2.20", "S 2.16", "S 4.61"], "heights_over_the_clean_slab's_highest_atom_but_H_ang": [2.15, 2.15, 2.17, 2.07, 4.2], "largest_move_of_a_slab_atom_but_H_ang": 0.07, "bader_charge_e": -0.05, "atoms'_Hirshfeld_moments_muB": [0.4, 0.4, 0.5, 0.4, 0.1], "moment_of_the_cell_muB": 2.0, "highest_filled_and_lowest_empty_level_on_the_mesh_from_the_vacuum_eV": [-4.86, -4.4], "binding_within_the_cluster_lifted_off_and_frozen_eV": 14.65, "binding_of_that_frozen_cluster_to_the_slab_eV": 5.25, "distance_to_its_periodic_image_ang": 9.1, "atoms_from_its_middle_ang": ["Pt 0.81 1.13 -0.40", "Pt -0.58 -1.26 -0.40", "Pt -1.80 1.04 -0.38", "Pt 2.04 -1.18 -0.48", "Pt -0.47 0.27 1.65"], "nearest_slab_atoms_ang": ["S 2.65 -1.53 -2.53", "S 1.08 1.28 -2.57", "S -0.57 -1.58 -2.57", "S -2.16 1.25 -2.54"]}}, "lone_adatom": {"binding_against_the_free_atom_eV": {"r²SCAN+rVV10": 2.79, "PBEsol": 3.33, "rev-vdW-DF2": 2.79}, "in_r²SCAN+rVV10": {"each_atom's_nearest_in_the_slab_ang": ["S 2.28, S 2.28, S 2.28"], "heights_over_the_clean_slab's_highest_atom_but_H_ang": [1.21], "largest_move_of_a_slab_atom_but_H_ang": 0.16, "bader_charge_e": 0.05, "atoms'_Hirshfeld_moments_muB": [0.0], "moment_of_the_cell_muB": 0.0, "highest_filled_and_lowest_empty_level_on_the_mesh_from_the_vacuum_eV": [-5.6, -3.89]}}, "free_atom's_unpaired_electrons": {"r²SCAN+rVV10": 2.0, "PBEsol": 2.0, "rev-vdW-DF2": 2.0, "HSE06+D3(BJ)": 2.0}, "bulk_metal_cohesive_energy_eV": {"r²SCAN+rVV10": 6.11, "PBEsol": 6.41, "rev-vdW-DF2": 5.9}, "clean_slab_in_r²SCAN+rVV10": {"band_edges_from_the_vacuum_on_a_3x3_mesh_through_Gamma_eV": [-5.95, -3.98]}, "other_runs": "Those of the lone adatom, the clean slab and the other references are in this pair's record of two atoms, and each smaller cluster's in its own.", "notes_on_the_results": {"doubts": ["The program questioned the state or energy of the free atom in PBEsol (fractionally_occupied_shell) and the free atom in rev-vdW-DF2 (fractionally_occupied_shell)."]}, "run_times": ["relaxations with a learned potential, and not DFT, 5 runs (53 atoms): 1 to 13 s each on one shared H100.", "search for a cluster's structures on the learned potential PET-MAD-S v1.6.0 (53 atoms): 155 s on 8 vCPUs (AMD EPYC).", "search for a cluster's structures on the learned potential PET-OMat-S v1.0.0 (53 atoms): 297 s on 8 vCPUs (Intel Xeon).", "r²SCAN+rVV10 points of a first look at a cluster, in the DFT code, 10 runs (53 atoms): 54 to 193 s each on 8 vCPUs (AMD EPYC, Intel Xeon).", "r²SCAN+rVV10 points of a first look at a cluster (first steps chosen on PET-OMat-S v1.0.0, corrected to them), in the DFT code, 8 runs (53 atoms): 58 to 374 s each on 8 vCPUs (AMD EPYC, AMD EPYC 9755, Intel Xeon).", "r²SCAN+rVV10 points of a first look at a cluster (first steps chosen on PET-MAD-S v1.6.0, corrected to them), in the DFT code, 4 runs (53 atoms): 76 to 241 s each on 8 vCPUs (AMD EPYC, Intel Xeon).", "r²SCAN+rVV10 points that relax a cluster (first steps chosen on PET-MAD-S v1.6.0, corrected to them), in the DFT code (53 atoms): 114 s on 8 vCPUs (Intel Xeon).", "r²SCAN+rVV10 points that relax a cluster (first steps chosen on PET-OMat-S v1.0.0, corrected to them), in the DFT code, 3 runs (53 atoms): 423 to 678 s each on 8 vCPUs (AMD EPYC, Intel Xeon).", "r²SCAN+rVV10 points that relax a cluster, in the DFT code (53 atoms): 110 s on 8 vCPUs (AMD EPYC).", "r²SCAN+rVV10 points that relax a cluster, with the search for lower states (first steps chosen on PET-MAD-S v1.6.0, corrected to them), in the DFT code (53 atoms): 683 s on 16 vCPUs (Intel Xeon).", "r²SCAN+rVV10 points that relax a cluster, with the search for lower states (first steps chosen on PET-OMat-S v1.0.0, corrected to them), in the DFT code (53 atoms): 2,856 s on 16 vCPUs (Intel Xeon).", "PBEsol points that relax a cluster, with the search for lower states (first steps chosen on PET-MAD-S v1.6.0, corrected to them), in the DFT code (53 atoms): 114 s on 16 vCPUs (AMD EPYC).", "rev-vdW-DF2 points that relax a cluster, with the search for lower states (first steps chosen on PET-MAD-S v1.6.0, corrected to them), in the DFT code (53 atoms): 434 s on 16 vCPUs (Intel Xeon).", "r²SCAN+rVV10 single points of a cluster lifted off its slab, with the search for lower states, in the DFT code, 2 runs (5 atoms): 469 to 475 s each on 8 vCPUs (AMD EPYC 9755).", "PBEsol points that relax a cluster, with the search for lower states (first steps chosen on PET-OMat-S v1.0.0, corrected to them), in the DFT code (53 atoms): 227 s on 16 vCPUs (AMD EPYC).", "rev-vdW-DF2 points that relax a cluster, with the search for lower states (first steps chosen on PET-OMat-S v1.0.0, corrected to them), in the DFT code (53 atoms): 982 s on 16 vCPUs (Intel Xeon)."]}